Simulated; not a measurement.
{"material": "amorphous As₃₅Ge₁₅Si₇Te₄₃", "family": "chalcogenide glasses", "design": {"Ge": 15, "As": 35, "Sb": 0, "Si": 7, "Ga": 0, "chalcogens": {"Te": 100}}, "nominal_atomic_percent": {"As": 35, "Ge": 15, "Si": 7, "Te": 43.0}, "method": "One small cell of this glass, which a learned potential quenched from the melt. r²SCAN-D3 in the DFT code relaxed the atoms without spin, in a cell whose volume the potential had set, and HSE06 was run on the result. A gap lies between a cell's highest filled and lowest empty levels at Γ. The gap without tail states leaves about four orbitals per hundred atoms out of each band. The formation energy is from the elements' crystals, with no correction. The quench is many orders of magnitude faster than any real melt's, and the glass has no hydrogen or pores, so a deposited film may be denser or lighter. This composition may crystallise or unmix when it is really melted. In tests r²SCAN-D3 lowered the potential's resting cells by 20 to 75 meV/atom, so the potential's structures are approximate.", "check_against_measurements": "None of these values has been checked against measurements.", "atoms_in_the_cell": {"As": 28, "Ge": 12, "Si": 6, "Te": 34}, "shows_crystalline_order": false, "formation_energy_ev_per_atom": 0.086, "r2scan_gap_ev": 0.43, "r2scan_gap_without_tail_states_ev": 0.956, "hse06_gap_ev": 0.696, "hse06_gap_without_tail_states_ev": 1.284, "relaxation": {"converged": true, "steps": 24, "energy_change_ev": -2.353, "largest_force_left_ev_per_angstrom": 0.056}, "structure_from_the_learned_potential": {"cubic_cell_side_angstrom": 13.602, "positions_angstrom": {"As": [[12.868, 13.297, 9.203], [0.673, 8.53, 2.137], [9.45, 0.311, 8.415], [7.364, 1.113, 7.285], [0.265, 13.171, 11.484], [2.461, 2.182, 0.471], [8.197, 1.266, 4.94], [12.449, 8.47, 12.99], [3.42, 4.753, 6.917], [8.141, 12.941, 10.286], [4.599, 3.233, 1.843], [2.078, 12.439, 2.956], [2.625, 11.165, 8.903], [9.106, 11.027, 4.248], [6.252, 6.666, 0.477], [10.224, 12.631, 11.614], [0.906, 10.964, 6.056], [12.631, 2.159, 8.585], [10.959, 1.414, 11.753], [3.457, 7.273, 7.232], [10.293, 2.369, 9.523], [7.54, 5.486, 10.864], [3.753, 6.962, 0.856], [3.825, 10.025, 13.512], [3.132, 5.119, 2.502], [12.438, 9.966, 3.03], [4.804, 8.299, 10.763], [13.45, 12.049, 4.06]], "Ge": [[8.939, 5.386, 3.585], [1.07, 1.212, 2.306], [11.757, 2.857, 4.404], [1.381, 1.787, 11.692], [2.489, 10.194, 1.949], [10.97, 8.62, 10.983], [6.354, 9.646, 7.029], [11.413, 3.017, 1.97], [0.882, 9.551, 9.614], [8.865, 1.654, 13.035], [5.541, 4.171, 5.688], [7.244, 12.665, 4.271]], "Si": [[6.839, 7.571, 11.876], [1.101, 12.65, 7.782], [3.014, 11.373, 4.931], [2.438, 12.516, 10.824], [5.121, 6.864, 8.892], [1.576, 4.358, 0.832]], "Te": [[11.983, 10.149, 9.079], [9.913, 7.449, 2.23], [2.41, 5.783, 12.52], [1.191, 9.539, 12.232], [8.784, 12.825, 0.459], [5.12, 12.329, 5.986], [1.488, 7.687, 4.451], [6.983, 1.537, 11.229], [4.022, 12.498, 12.781], [1.379, 7.133, 8.821], [8.829, 3.324, 1.614], [7.832, 9.138, 2.923], [12.775, 5.088, 1.109], [2.321, 1.203, 7.263], [10.723, 0.588, 5.216], [12.335, 0.695, 1.224], [4.816, 2.089, 4.232], [6.308, 13.032, 1.873], [5.866, 10.383, 9.612], [9.847, 5.263, 12.118], [8.844, 10.658, 6.822], [0.778, 2.753, 4.439], [3.967, 9.168, 3.955], [0.167, 3.679, 10.433], [6.058, 4.403, 12.765], [7.343, 7.139, 7.799], [4.446, 4.443, 9.317], [7.553, 3.725, 7.387], [6.377, 6.011, 4.066], [8.599, 9.392, 11.942], [11.762, 10.706, 0.603], [10.703, 4.932, 5.539], [3.409, 1.177, 9.965], [10.947, 6.296, 9.816]]}}, "structure_relaxed_by_dft": {"cubic_cell_side_angstrom": 13.602, "positions_angstrom": {"As": [[12.68, 13.331, 8.879], [0.874, 8.541, 1.989], [9.289, 0.388, 8.148], [7.221, 1.219, 7.06], [13.558, 13.137, 11.211], [2.986, 2.257, 0.633], [7.875, 1.334, 4.663], [12.602, 8.539, 12.895], [3.287, 4.724, 7.242], [7.876, 13.216, 10.058], [4.824, 3.331, 2.122], [2.021, 12.441, 2.928], [2.452, 11.054, 8.756], [8.729, 11.037, 4.318], [6.44, 6.679, 0.608], [9.976, 12.726, 11.306], [0.894, 11.017, 5.954], [12.555, 2.119, 8.226], [10.971, 1.417, 11.375], [3.409, 7.215, 7.35], [10.282, 2.414, 9.229], [7.69, 5.38, 11.005], [3.996, 7.084, 1.067], [4.795, 10.647, 0.617], [3.351, 5.265, 2.686], [12.622, 9.83, 2.909], [4.948, 8.385, 10.952], [13.413, 11.989, 3.915]], "Ge": [[8.559, 5.005, 4.154], [1.364, 1.225, 2.171], [11.876, 2.792, 4.274], [1.18, 1.72, 11.704], [2.723, 10.244, 1.897], [10.965, 8.608, 10.985], [6.14, 9.388, 7.023], [11.69, 2.937, 1.841], [0.665, 9.41, 9.298], [9.019, 1.791, 12.806], [5.355, 4.312, 5.918], [6.841, 12.63, 4.202]], "Si": [[6.986, 7.486, 11.961], [1.049, 12.671, 7.687], [2.997, 11.518, 4.942], [2.098, 12.157, 10.828], [4.984, 6.841, 9.141], [1.93, 4.384, 0.937]], "Te": [[11.76, 10.033, 8.933], [9.782, 7.287, 3.677], [2.578, 6.018, 12.73], [1.239, 9.424, 11.861], [9.139, 12.976, 0.164], [4.993, 12.422, 6.158], [1.565, 7.785, 4.427], [7.005, 1.826, 11.142], [4.079, 12.434, 12.404], [1.057, 6.97, 8.516], [9.134, 3.378, 1.341], [7.648, 9.067, 3.021], [13.051, 4.883, 0.77], [2.362, 1.238, 7.451], [10.529, 0.676, 4.94], [12.65, 0.613, 1.066], [4.69, 2.148, 4.5], [5.421, 12.873, 1.95], [5.985, 10.348, 9.568], [10.076, 5.139, 12.171], [8.454, 10.712, 6.903], [0.932, 2.398, 4.481], [3.993, 9.245, 4.086], [0.113, 3.503, 10.119], [6.132, 4.433, 12.966], [7.243, 7.018, 8.061], [4.267, 4.473, 9.672], [7.532, 3.843, 7.292], [6.043, 6.265, 4.416], [8.793, 9.249, 12.305], [11.971, 10.769, 0.535], [11.277, 5.014, 5.386], [3.316, 0.963, 10.077], [10.989, 6.328, 9.823]]}}, "run_times": ["a learned potential's quench at 0.5 K/ps in LAMMPS, 4 melts to a run, 4 runs (400 atoms): 4,292 to 7,811 s each on 4 vCPUs (AMD EPYC, Intel Xeon).", "a learned potential's quench of 6 small cells in LAMMPS (80 atoms): 217 s on 4 vCPUs (AMD EPYC).", "r²SCAN-D3 relaxation, 6 runs (79 to 81 atoms): 116 to 327 s each on 16 vCPUs (AMD EPYC, Intel Xeon).", "r²SCAN-D3 single point, 6 runs (79 to 81 atoms): 9 to 27 s each on 16 vCPUs (AMD EPYC, Intel Xeon).", "HSE06 single point, 6 runs (79 to 81 atoms): 25 to 77 s each on 16 vCPUs (AMD EPYC, Intel Xeon)."]}